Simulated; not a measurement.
{"property": "local vibrational modes of a defect", "host": "polar orthorhombic HfO₂", "formula": "HfO2", "defect": "N on a site of O paired with N on a site of O", "symbol": "N_O–N_O", "charge": "+3", "space_group_of_the_host": "Pca2_1", "series": ["Local modes of N on a site of O paired with another defect, in polar orthorhombic HfO₂", "Local modes of N_O–N_O in polar orthorhombic HfO₂, by charge", "Local modes of N_O–N_O(+3) across hosts"], "method": "Every value is calculated by DFT, and not measured, in the plane-wave PAW program VASP 6.6.1, and is in the meta-GGA r²SCAN unless it's under another method's name. The cell has 96 sites, on the lattice of r²SCAN in our DFT code, with one mean-value k-point, a cutoff of 500 eV and the PAW files Hf_sv_GW, N_GW_new and O_GW_new. Its charge has a uniform background, and its forces no correction for that. Each run began with a rough one in PBEsol, from neutral atoms, whose mismatch in charge can set off a BRMIX warning there. The form and spin that it starts from were the lowest at this charge in HSE06, in a search of many sites, shapes and spins in our DFT code, on an earlier build, in which this charge is stable for some Fermi levels. That leaves out states whose carrier spreads into the host's bands. Such a search misses a lower form in about 4% of cases. r²SCAN relaxed that start, and moved each light atom (N#2 and N#1) by ±0.02 Å along three axes. The other force constants began as the perfect supercell's in r²SCAN, with guessed springs for new bonds. Those that a local mode needs were then calculated, by further moves along it, until at least 95% of it lay along calculated moves. That analysis is by our own code. To compare methods, the screened hybrid HSE06 and the GGAs PBEsol and RPBE were each set to relax the defect in that cell, and to move it there along the highest of those modes, up to three (only the highest of a degenerate set), allowing for a small change in their shape. All keep that one lattice. Each method's own would change its values. There is no dispersion term, spin–orbit coupling, temperature or zero-point expansion of the lattice.", "lab_check": "For modes of heavier atoms, r²SCAN passed a check against 45 measured lines in semiconductors, with none in an oxide. It found no mode for one. Its harmonic values of the rest were 2.0% off on average and 9% at worst, and its changes between defects in one host were 8% off, with the right sign in 269 of the 270 that were over 3%. HSE06 was about 2% off, and PBEsol and RPBE 3 to 4% too low. Over both H and heavier atoms, 45 isotope shifts were 4.6% off. Most of the measured lines were read in abstracts, reviews and tables, and no mode in a gap of the host's bands was among them.", "known_error": "In 95 defects in oxides, nitrides and other crystals with wide gaps, a cell of about twice this size changed local modes by 0.5% on average and 2.6% at most, but for one that relaxed otherwise. A 2×2×2 k-mesh changed those of about 120 defects by 0.2% on average and 3% at most. Harder PAW files at 950 eV changed 115 defects' modes by 0.5% on average and 7% at most. Moving every atom changed three defects' by at most 0.2%. A mode near a band's edge can count as local in one cell and not in another, and one can be missed if it's weakly localised, above all in a gap, or if it lies mostly on a displaced neighbour. Under 1,000 cm⁻¹ HSE06's values, which come from its forces, are now and then rough. ", "definitions": "A local mode here lies outside the perfect crystal's phonon bands (over 1% above their top, or in a gap and 2.5% clear of them), and has at least 30% of its kinetic energy on the light atoms and their neighbours. The defect's other atoms may have modes of their own, which are given apart, and only where they were calculated and lie over 2% above the bands. The point group is that of the atoms within about 3 Å of the defect, to 0.05 Å. Modes that it makes degenerate are given as one, at their mean, since the cell's shape and its k-points can split them, and can lower the point group too. Wavenumbers are harmonic unless they're called anharmonic, and are for each element's commonest isotope. Whether a mode shows in infrared absorption or Raman scattering isn't calculated. A light atom's force constants and own wavenumbers are with every other atom held, along its three principal axes, and aren't lines of a spectrum. Its quartiles are those of the wavenumbers among which its kinetic energy along that axis is shared once all atoms move. Inside the host's bands these are rough, since they rest mostly on the perfect crystal's force constants, and are no sharp lines. A small v is a vacancy.", "structure_in_r²SCAN": {"shape": "One N lies on a 3-fold site of O, with 1 N at 1.17 Å, 3 Hf at 2.24 to 2.65 Å and 6 O at 2.66 to 2.89 Å. One N lies between the sites, with 1 N at 1.17 Å, 2 Hf at 2.20 to 2.23 Å and 4 O at 2.46 to 2.70 Å. A 4-fold site of O is empty, 2.54 Å from the N and 1.43 Å from the N. Those two atoms are 1.17 Å apart. Of the host's other atoms, these have drawn together: Hf–O from 3.25 to 2.22 Å.", "point_group": "C1", "atoms_Å": {"N#1": "0.000 0.000 0.000", "N#2": "-0.602 -0.963 -0.293", "Hf#3": "-2.276 -0.759 1.122", "Hf#4": "0.704 -0.991 -2.095", "Hf#5": "0.977 1.870 0.749"}, "largest_force_left_eV/Å": 0.008}, "electrons_in_r²SCAN": {"net_spin_μB": 1, "moments_in_the_atoms'_spheres_μB": {"N#1": 0.34, "N#2": 0.22, "Hf#3": 0.06, "Hf#4": 0.06}, "least_gap_within_one_spin_at_the_k_point_eV": 1.86, "energies_of_other_net_spins_above_it_unrelaxed_eV": {"3 μB": 3.31}}, "top_of_the_host's_phonon_bands_in_r²SCAN": "786 cm⁻¹, from the force constants of a perfect cell of 144 sites. Those lack the long-range field of the longest longitudinal optical waves, which may lie higher, or in a gap. Without that field a gap among the optical bands can also close, and a mode in it then isn't listed.", "local_modes": [{"r²SCAN_wavenumber_cm⁻¹": 1922, "degeneracy": 1, "lies": "144% above the host's phonon bands", "motion": "It mainly stretches N#2–N#1.", "shares_of_its_kinetic_energy": {"N#1": 0.52, "N#2": 0.48}, "moves_for_a_longest_of_1": {"N#1": "0.52 0.82 0.24", "N#2": "-0.51 -0.78 -0.23"}, "changes_of_bonds_with_those_moves": {"N#1–N#2": 1.96, "N#2–Hf#3": -0.17, "N#2–Hf#4": 0.11, "N#1–Hf#5": -0.99, "N#1–Hf#4": 0.4, "N#1–Hf#3": 0.58}, "isotopes_in_r²SCAN": [{"change": "¹⁵N in place of ¹⁴N at N#2 and N#1", "wavenumber_cm⁻¹": 1857, "shift_cm⁻¹": -65.0}], "by_method_cm⁻¹": {"r²SCAN": 1922, "HSE06": 2036, "PBEsol": 1874, "RPBE": 1844}, "methods'_range_as_%_of_their_mean": 10.0}], "light_atoms_in_r²SCAN": [{"atom": "N#2", "neighbours_Å": {"N#1": 1.173, "Hf#3": 2.202, "Hf#4": 2.225}, "principal_axes": [{"axis": "-0.54 -0.81 -0.23", "force_constant_eV/Å²": 93.0, "own_wavenumber_cm⁻¹": 1344, "quartiles_cm⁻¹": [280, 450, 1920]}, {"axis": "-0.61 0.20 0.77", "force_constant_eV/Å²": 17.2, "own_wavenumber_cm⁻¹": 578, "quartiles_cm⁻¹": [570, 590, 620]}, {"axis": "0.58 -0.55 0.60", "force_constant_eV/Å²": 5.33, "own_wavenumber_cm⁻¹": 322, "quartiles_cm⁻¹": [230, 300, 380]}]}, {"atom": "N#1", "neighbours_Å": {"N#2": 1.173, "Hf#5": 2.239, "Hf#4": 2.422, "Hf#3": 2.649}, "principal_axes": [{"axis": "-0.52 -0.82 -0.25", "force_constant_eV/Å²": 101.4, "own_wavenumber_cm⁻¹": 1403, "quartiles_cm⁻¹": [280, 1920, 1920]}, {"axis": "-0.66 0.56 -0.49", "force_constant_eV/Å²": 5.34, "own_wavenumber_cm⁻¹": 322, "quartiles_cm⁻¹": [240, 320, 370]}, {"axis": "-0.54 0.09 0.83", "force_constant_eV/Å²": 3.41, "own_wavenumber_cm⁻¹": 257, "quartiles_cm⁻¹": [190, 220, 280]}]}], "bonds_by_method_Å": {"N#1–N#2": {"r²SCAN": 1.173, "HSE06": 1.163, "PBEsol": 1.181, "RPBE": 1.187}}, "host_crystal": {"primitive_cell_Å": ["0.0000 5.0301 0.0000", "0.0000 0.0000 5.0588", "5.2461 0.0000 0.0000"], "supercell_matrices": {"96 sites": [[0, 0, 2], [1, 2, 0], [-2, 0, 1]]}}, "run_times": ["r²SCAN relaxation, force constants and local modes, in VASP, in the small cell (96 atoms): 3,787 s on 32 vCPUs (AMD EPYC).", "HSE06 relaxation and displacements, in VASP, in the small cell (96 atoms): 12,187 s on 32 vCPUs (AMD EPYC).", "PBEsol relaxation and displacements, in VASP, in the small cell (96 atoms): 1,055 s on 32 vCPUs (Intel Xeon).", "RPBE relaxation and displacements, in VASP, in the small cell (96 atoms): 2,136 s on 32 vCPUs (AMD EPYC).", "r²SCAN single point at another spin, in VASP, in the small cell (96 atoms): 352 s on 32 vCPUs (AMD EPYC)."]}